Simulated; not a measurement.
{"step": "CH2NH2* → CH2* + NH2*", "face": "Pt(111)", "method": "r²SCAN+rVV10 single points in two plane-wave PAW programs, our DFT code and VASP 6.6.1 (at 600 eV, mostly on its GW or hard potentials, with real-space projectors and from a rough start in RPBE), on a saddle and the minima on its two sides, as rev-vdW-DF2 made them from a learned potential's path. They share the slab of 76 atoms, the k-mesh and the smearing. Both values are without spin, so that they can be compared. rev-vdW-DF2 found no moment at the saddle, though r²SCAN may have a lower, magnetic state. The minima needn't be the lowest states of the reactants and products, and a star marks what is adsorbed. This tests the programs, and says nothing of the functional's own error.", "bonded": {"before": "C to 1 Pt; N to 1 Pt", "top": "C to 1 Pt; N to 1 Pt", "after": "C to 2 Pt; N to 1 Pt"}, "top_above_the_minimum_before_it_eV": {"our DFT code": 1.981, "VASP": 1.992, "difference": "0.011 eV, 0.6% of their mean size"}, "top_above_the_minimum_after_it_eV": {"our DFT code": 0.811, "VASP": 0.815, "difference": "0.004 eV, 0.5% of their mean size"}, "run_times": ["r²SCAN+rVV10 single point on a slab in our DFT code, with a search for lower electronic states, 3 runs (82 atoms): 381 to 686 s each on 16 vCPUs (Intel Xeon)."]}